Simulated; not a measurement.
{"property": "binding of a point defect to a dislocation", "host": "Mo", "host_structure": "bcc", "dislocation": "1/2⟨111⟩ edge dislocation", "burgers_vector": "1/2⟨111⟩, 2.71 Å long", "line": "⟨112⟩", "glide_plane": "{110}", "defect": "Zn in place of Mo", "series": ["Substitutes for Mo, and its vacancy, at the 1/2⟨111⟩ edge dislocation in Mo, by defect", "Zn in place of Mo at the dislocations of Mo, by dislocation", "Substitutional Zn at the 1/2⟨111⟩ edge dislocation in bcc elements, by host"], "definition": "The defect's energy in the perfect crystal less that at its best place found at the core, each over the same cell without it, so that a positive value means attraction. The defect is defined by the atoms added and removed, and may take any shape.", "cell": "A periodic cell of 609 atoms, 7.7 Å long along the line, has two straight dislocations of opposite sign. Each lies 24 Å from the nearest other, and the cell was strained to cancel its mean normal stresses across the line, which leaves shear stresses of up to 0.1 GPa. One dislocation takes the defect.", "method": "Plane-wave PAW DFT in our DFT code, at 0 K, with no vibrations or spin–orbit coupling. Every run has a cutoff of 330 eV (the middle of its fade, and below the program's default for many elements) and Gaussian smearing of 0.25 eV. PBEsol relaxed the structures, at its own lattice. The values in r²SCAN and RPBE are single points on those, scaled to each one's own volume. Each supercell's energy follows our DFT code's search for lower electronic states, magnetic ones included. The reference is a perfect supercell of 216 atoms with the same length along the line. Forces are under 0.02 eV/Å, with the atoms over 11 Å across the line from the defect held, on a 1×1×2 k-mesh that is shifted by a quarter step. Half-shifted meshes of 2×2×8 and 3×3×8 in the two cells, run from the same moments with no new search, change PBEsol's binding by +0.15 eV, which is added to each method's value. They also decide between places within 0.08 eV.", "search": "At the core the learned potential PET-MAD made 48 relaxations, from unlike sites and from random leaps. DFT relaxed 6 structures: the lowest of those and some sites picked for their strain or bonding. The perfect crystal was searched likewise, with 1 in DFT.", "known_errors": "This kind of calculation narrowly missed its check against measurements. r²SCAN gave 9 of 13 bindings within a factor of 1.5 (median error 18%), while H in Al, N in Fe, O in Ta and Ag in Al were 36 to 70% too weak. Differences between like cases had 13 of 16 signs right, but a median error of 53%, where 50% was allowed. That covers only the hosts Al, Fe, Ni, Cu, Ag, Ta and W. In a test with embedded-atom potentials, this cell bound a vacancy 6% more strongly in W and 2% more strongly in Fe than a cell over twice as wide. In 5 DFT repeats, a line at least half as long again changed the binding by 0.015 eV (3%) on average. In 11 random cases, a search twice as wide and from another seed changed none by over 0.03 eV (3%). On nine bindings in Al, Cu, Mo and W, eight of them in smaller cells, r²SCAN in VASP differed by 0.012 eV (2%) on average, and by at most 0.035 eV (9%). On 27 in Al, Nb and Ta it differed by 0.029 eV (4%) on average, and most for Fe, whose moments differed too: by 0.12 eV (14%) in Ta, and by 0.23 eV in Nb, where our DFT code found no binding. In 58 tests of r²SCAN, PBEsol and RPBE on small cells, these settings gave forces within 0.5% of those at 600 eV with the default cores.", "binding_energy_eV": {"PBEsol": 0.78, "r²SCAN": 0.85, "RPBE": 0.7}, "agreement": "All find attraction. They span 0.15 eV, or 19% of their mean size.", "by_place": {"about": "PBEsol's binding at each unlike place that it relaxed, on the relaxations' mesh, plus the finer meshes' change of the best place's binding. So the other rows can be 0.1 eV off.", "columns": ["x from the core's middle (Å)", "y", "the clean site's volume (% over the crystal's)", "nearest atoms", "binding (eV)"], "rows": [[-0.2, -0.7, -3.3, "12 Mo at 2.48–3.01 Å", 0.78], [0.7, -0.7, -3.4, "12 Mo at 2.48–3.03 Å", 0.76], [-1.9, -0.6, -2.7, "12 Mo at 2.49–3.09 Å", 0.61], [0.3, 1.8, 15.5, "12 Mo at 2.66–3.27 Å", 0.39], [-0.2, -2.9, -4.9, "14 Mo at 2.62–3.08 Å", 0.15], [-4.7, -13.9, 0.0, "14 Mo at 2.73–3.11 Å", -0.02, "between the dislocations"]]}, "structures_in_PBEsol": {"about": "Of the main states. Atoms are given in Å from the guest, with z along the line, and at the core y normal to {110}. The crystal's nearest neighbours are 2.71 Å apart. A Löwdin charge depends on its basis, and suits only a comparison of the two places.", "clean_core": {"atoms_unlike_the_crystal's_by_common_neighbour_analysis_in_7.67_ang_of_line": {"other": 12}}, "at_the_core": {"ang_from_the_core's_middle": 0.7, "side": "the extra half-plane's (compressed)", "clean_site's_Voronoi_volume_percent_over_the_crystal's": -3.3, "nearest_atoms": "12 Mo at 2.48–3.01 Å", "ang_off_its_site": 0.04, "host_atoms_that_moved_over_0.3_bonds": 0, "Lowdin_charge_e": 1.06, "moment_added_to_the_cell_muB": 0.0, "atoms": ["Zn 0.00 0.00 0.00", "Mo 2.47 0.16 0.10", "Mo -2.47 0.18 -0.08", "Mo 0.87 -2.19 -1.27", "Mo -0.87 -2.19 1.29", "Mo -0.81 0.05 -2.59", "Mo 0.81 0.05 2.59", "Mo 0.56 2.35 1.28", "Mo -0.62 2.35 -1.27", "Mo 1.61 0.08 -2.44", "Mo -1.61 0.09 2.45", "Mo -1.70 -2.12 -1.26", "Mo 1.70 -2.13 1.28", "Mo 2.69 2.47 -1.22", "Mo -2.72 2.48 1.24"]}, "in_the_perfect_crystal": {"nearest_atoms": "14 Mo at 2.74–3.09 Å", "ang_off_its_site": 0.0, "host_atoms_that_moved_over_0.3_bonds": 0, "Lowdin_charge_e": 1.06, "moment_added_to_the_cell_muB": 0.0, "atoms": ["Zn 0.00 0.00 0.00", "Mo 0.91 -2.23 -1.29", "Mo -0.91 2.24 1.29", "Mo 0.92 0.00 2.58", "Mo -0.92 0.00 -2.58", "Mo 2.74 0.00 0.01", "Mo -2.74 0.00 -0.01", "Mo -0.91 -2.24 1.30", "Mo 0.91 2.24 -1.30", "Mo 1.78 0.00 -2.52", "Mo -1.78 0.00 2.52", "Mo 1.78 -2.18 1.26", "Mo -1.78 -2.18 -1.26", "Mo 1.78 2.18 1.26", "Mo -1.78 2.18 -1.26"]}}, "run_times": ["PBEsol relaxation of the host alone in the dipole's cell, with a search for lower electronic states, in our DFT code (609 atoms): 185 s on one H200.", "a search of a defect's sites and shapes, with the learned potential PET-MAD, 2 runs (216 to 609 atoms): 111 to 118 s each on 16 vCPUs (AMD EPYC, Intel Xeon).", "PBEsol relaxation of the defect in the dipole's cell, with a search for lower electronic states, in our DFT code, 6 runs (609 atoms): 161 to 170 s each on one H200.", "PBEsol single point of the host alone in the dipole's cell, on a finer mesh, in our DFT code (609 atoms): 98 s on one H100.", "PBEsol single point of the defect in the dipole's cell, on a finer mesh, in our DFT code, 2 runs (609 atoms): 82 to 87 s each on one H200.", "r²SCAN single point of the defect in the dipole's cell, with a search for lower electronic states, in our DFT code (609 atoms): 333 s on one H200.", "r²SCAN single point of the host alone in the dipole's cell, with a search for lower electronic states, in our DFT code (609 atoms): 339 s on one H100.", "RPBE single point of the defect in the dipole's cell, with a search for lower electronic states, in our DFT code (609 atoms): 146 s on one H200.", "RPBE single point of the host alone in the dipole's cell, with a search for lower electronic states, in our DFT code (609 atoms): 151 s on one H200.", "PBEsol relaxation of the host alone in the perfect supercell, with a search for lower electronic states, in our DFT code (216 atoms): 730 s on 16 vCPUs (AMD EPYC).", "PBEsol relaxation of the defect in the perfect supercell, with a search for lower electronic states, in our DFT code (216 atoms): 758 s on 16 vCPUs (AMD EPYC).", "PBEsol single point of the host alone in the perfect supercell, on a finer mesh, in our DFT code (216 atoms): 25 s on one H200.", "PBEsol single point of the defect in the perfect supercell, on a finer mesh, in our DFT code (216 atoms): 25 s on one H200.", "r²SCAN single point of the defect in the perfect supercell, with a search for lower electronic states, in our DFT code (216 atoms): 1,294 s on 16 vCPUs (AMD EPYC).", "r²SCAN single point of the host alone in the perfect supercell, with a search for lower electronic states, in our DFT code (216 atoms): 1,361 s on 16 vCPUs (AMD EPYC).", "RPBE single point of the defect in the perfect supercell, with a search for lower electronic states, in our DFT code (216 atoms): 736 s on 16 vCPUs (AMD EPYC).", "RPBE single point of the host alone in the perfect supercell, with a search for lower electronic states, in our DFT code (216 atoms): 723 s on 16 vCPUs (AMD EPYC)."]}